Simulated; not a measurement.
{"formula": "Ra2PbSe3", "space_group": "Immm", "property": "orbital make-up of the electronic states", "method": {"name": "r²SCAN+rVV10, with Löwdin's projections of the states", "program": "our DFT code", "known_error": "In our tests on 61 crystals, our DFT code and VASP agreed within 0.05 eV on a centre and 1 point on a share nine times in ten, but another choice of orbitals often changes a share by 10 to 60% of itself, and typically moves a centre by 0.1 eV, or by 0.3 for an early metal's d and 0.7 for a metal's p."}, "notes": ["Our DFT code projects the states on free atoms' orbitals, made orthogonal by Löwdin's method, and our own script averages over energy, so counts and shares are approximate.", "A shell's centre is the mean energy of the middle 80% of its filled states, over all its element's atoms, and its marks are the means around their 10% and 90% points. Its count includes its share of the bonds, so a formally empty shell has one too.", "Energies are from the valence-band top, and states are counted down to −17 eV. A shell may have gaps between its marks, so its centre is a mean and needn't be a level. Weight in a distant band can pull a mark far out, and the centre too.", "The shares of the highest filled and the lowest empty state are means over any states that are degenerate with them. Those within 0.3 eV can differ, since a flatter band nearby can outweigh that state.", "The rest of the states lies in shells that aren't named, such as most elements' outer s, or in no orbital, as between the atoms. Most metals' empty p shells aren't projected on, so their neighbours' counts and shares take in part of that weight.", "The empty d shell of Ra is projected on for the shares, and not for the counts.", "The d shell of Ra is wide enough to take in part of the neighbours' states, so its weight in the filled states can be too high.", "These states are calculated without spin–orbit coupling, which would split Pb 6p and Se 4p.", "The remaining notes are on the crystal's structure and ground state.", "Nearly all the compounds of Ra from which the hull is built are copies of like elements' compounds, so a missing competing phase is likelier than usual.", "The gap in r²SCAN+rVV10 is typically 20 to 30% too narrow, by our tests.", "With spin–orbit coupling a gap in r²SCAN+rVV10 is usually too narrow, so it needn't be nearer the real one than the gap without."], "values": {"filled_shells": {"Pb 6s": {"electrons_per_atom": 2.0, "centre_eV": -6.85, "lower_mark_eV": -8.0, "upper_mark_eV": -2.5}, "Pb 6p": {"electrons_per_atom": 1.6, "centre_eV": null, "lower_mark_eV": null, "upper_mark_eV": -1.1}, "Se 4p": {"electrons_per_atom": 5.2, "centre_eV": -0.97, "lower_mark_eV": -2.5, "upper_mark_eV": -0.2}}, "shares_within_0.3_eV_of_the_valence_band_top_percent": {"Se 4p": 78, "Pb 6s": 9, "Ra 6d": 8, "the rest": 4}, "shares_within_0.3_eV_of_the_conduction_band_bottom_percent": {"Pb 6p": 82, "Se 4p": 5, "Ra 6d": 3, "the rest": 10}, "shares_of_the_highest_filled_state_percent": {"Se 4p": 67, "Pb 6s": 17, "Ra 6d": 13, "the rest": 3}, "shares_of_the_lowest_empty_state_percent": {"Pb 6p": 87, "Ra 6d": 3, "the rest": 10}}, "structure": {"cell": {"a": 4.65, "b": 6.613, "c": 13.978}, "sites": [["Ra", "4i", 0, 0, 0.3328], ["Pb", "2a", 0, 0, 0], ["Se", "2d", 0.5, 0, 0.5], ["Se", "4j", 0.5, 0, 0.154]], "relaxed_in": "r²SCAN+rVV10", "starting_structure": "a guess, made by putting other elements into another crystal's structure, with its cell estimated from like compounds, by learned potentials and a fit to DFT's volumes"}, "ground_state": {"method": "r²SCAN+rVV10", "program": "our DFT code", "energy_above_hull_meV_per_atom": 35, "magnetic_order": "none"}, "notes_on_the_results": {"notes": ["Part of Pb 6p lies far down, among the s bands, which pull its lower mark down to −9.6 eV, and can pull its centre too, which comes out at −2.34 eV, so neither is given as a value."]}, "run_times": {"this_property": ["Our DFT code, r²SCAN+rVV10 single point with density of states, 2 runs (6 atoms, 6×6×6 k-mesh, 13×13×13 k-mesh for the density of states): 18 to 20 s each on 16 vCPUs (AMD EPYC).", "Of these, the runs added for the analysis of the shells (methods run: r²SCAN+rVV10) used 4.8 vCPU-minutes.", "Of these, the runs added for the analysis of the band edges (methods run: r²SCAN+rVV10) used 5.3 vCPU-minutes.", "A calculation may also rest on runs that weren't added for it."]}}